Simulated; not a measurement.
{"material": "P6₃/mmc WB₂(0001) on Fd-3m ZnGa₂O₄(111)", "family": "metals on semiconductors and insulators", "design": {"substrate": "ZnGa2O4", "film": "WB2", "fit": 1}, "method": "One abrupt interface between two stoichiometric slabs in vacuum, at 0 K, with the film strained to the substrate. Indices are on the axes of each space group's standard setting. Each crystal was relaxed beforehand in r²SCAN+rVV10 in VASP. The learned potential PET-MAD ranked its faces and endings, and with D3 chose the arrangement, and but for magnetic metals and some other magnets set the film's thinning and inner displacements and each slab's far face, which DFT holds as they are. r²SCAN+rVV10 in our DFT code (PAW, 480 eV, dipole correction) relaxed up to 6 Å on each side of the interface, and the same atoms of each slab alone, for up to three pairs of endings. The values are those of the pair with the highest work of separation less the cost of its two cuts, which is the potential's less what the bare slabs gain in DFT. Band edges are those of the unstrained bulk crystals in HSE06, plus any spin–orbit shift from r²SCAN in VASP, lined up by the atoms' potentials in each slab's middle, and followed to the interface along any field there.", "check_against_measurements": {"summary": "The barriers were compared with published measurements on 249 pairs, whatever face was measured and with a pair's two barriers related by its measured gap, and were 0.45 eV off for electrons and 0.53 for holes (root mean square), with the largest misses on wide gaps. Their differences between two substrates under one metal beat predicting none, though for electrons only narrowly without the gaps of over 5 eV, but those between two metals on one substrate didn't: they were 0.44 eV off against 0.38, though 70% of those measured at 0.2 eV or more had the right sign. The works were compared with those of 62 pairs, mostly from liquid drops on ceramics or glass and then raised by 28% (the median by which the solid metals' calculated surface energies exceed their liquids' measured surface tensions), and were 0.76 J/m² too high on average, most of all on nitrides, SiC and diamond, and their differences were worse than predicting none (1.04 against 0.54 J/m²). The dipole is unchecked. Where two metals' barriers were calculated to differ by 0.65 eV or more, the measured difference was typically a third of that, so a ranking of metals is the calculation's, and may not hold in real contacts. The 25 electron barriers that were calculated at 0.6 eV or less, with 1.5 eV or more for holes, were 0.5 eV too low on average. About a fifth of the library was added after this comparison: most of its magnets, ordered alloys and semimetals, every crystal of over 24 atoms, and those with Pr, Nd or a noble gas. Eleven electron barriers with those metals, seven of them Cr's, were then 0.77 eV off, or 0.43 without Cr on BN, which was 2.2 eV too low. Three more were stopped unfinished.", "properties": {"electron barrier": {"bar": "missed, with an error in a change of substrate of 0.63 eV, against a bar of 0.40 and 1.31 for predicting no change", "least_change_taken_as_resolved": "0.65 eV"}, "hole barrier": {"bar": "missed, with an error in a change of substrate of 0.80 eV, against a bar of 0.40 and 1.71 for predicting no change", "least_change_taken_as_resolved": "0.8 eV"}}, "failed": {"a barrier's change between two metals on one substrate": "an error of 0.44 eV, against a bar of 0.40 and 0.38 for predicting no change", "work of separation": "an error in a change of 1.04 J/m², against a bar of 0.45 and 0.54 for predicting no change"}}, "known_limit": "Against measurements of liquid metals on crystals with a gap, this method's works of separation did worse than predicting no change. They are those of ideal, clean faces, and can be many times the measured ones, above all on diamond, SiC and nitrides. Our DFT code often warns that a k-mesh, which is shifted off Γ, lacks the crystal's symmetry. For 107 bulk crystals with that warning, the HSE06 gaps were within 0.1 eV of VASP's. Its effect on the slabs is untested.", "warnings": ["Nothing tests how far the two crystals would react in time, or whether this interface could be grown. Other faces, endings or oxygen contents can give very different values."], "caution": "Some of these results are doubtful; see the notes after them.", "substrate": {"formula": "ZnGa2O4", "space_group": "Fd-3m", "lattice_lengths_A": [8.322, 8.322, 8.322], "face": "(111)", "cells_in_the_ending": 2, "outer_planes_before_relaxing": "Ga, Zn₂ at 0.6 Å, O₈ at 1.3 Å, Ga₆ at 2.4 Å", "on_the_relaxed_bare_face": "each element's outermost atom lies at a depth of 0.0 Å for Ga, 0.7 Å for Zn and 0.8 Å for O", "hse06_gap_eV": 4.42, "r2scan_rvv10_gap_without_spin_orbit_coupling_eV": 3.2, "spin_orbit_coupling_included": true, "bare_ionisation_energy_eV": 6.49, "bare_electron_affinity_eV": 2.07}, "film": {"formula": "WB2", "space_group": "P6_3/mmc", "lattice_lengths_A": [3.006, 3.006, 13.93], "face": "(0001)", "cells_in_the_ending": 1, "outer_planes_before_relaxing": "W, B at 1.6 Å, B at 2.2 Å", "on_the_relaxed_bare_face": "each element's outermost atom lies at a depth of 0.0 Å for W and 1.5 Å for B", "note": "The lattice lengths are the unstrained crystal's, and the bare levels the strained film's.", "bare_work_function_eV": 4.94}, "fit": "8 cells of WB₂(0001) on 2 of ZnGa₂O₄(111), with [11-20] along [1-10], in 60.0 Å² and 208 atoms; the film is strained by −2.1% and −2.1% in the plane and +1.3% along its normal", "values": {"electron_barrier_eV": 0.36, "hole_barrier_eV": 4.06, "work_of_separation_J_per_m2": 3.13, "shortest_distance_across_A": 2.14, "interface_dipole_eV": 2.51}, "standard_errors": {"electron_barrier_eV": 0.19, "hole_barrier_eV": 0.19, "interface_dipole_eV": 0.19}, "definitions": {"electron_barrier_eV": "The substrate's conduction edge less the Fermi level.", "hole_barrier_eV": "The Fermi level less the substrate's valence edge.", "work_of_separation_J_per_m2": "The energy to part the interface into two relaxed slabs, with the film still strained.", "shortest_distance_across_A": "The shortest distance between an atom of the substrate and one of the film.", "interface_dipole_eV": "How far joining raises the film's levels against the substrate's, from where a common vacuum level puts them.", "standard_errors": "Rough allowances for tied endings, a field in a slab, charge in r²SCAN's bands or a semimetal's gap on the k-mesh. They aren't statistical, and leave out the method's own error."}, "search": ["the learned potential PET-MAD, with D3's dispersion, relaxed 32 placings of 2 pairs of endings, and has a work of separation of 3.47 J/m² for this one", "ZnGa₂O₄(111) is made neutral by a partly filled outer plane, and ends, before relaxing and in 2 cells of its face, in Ga, Zn₂ at 0.6 Å, O₈ at 1.3 Å, Ga₆ at 2.4 Å", "WB₂ ends, before relaxing and in one cell of its face, in W, B at 1.6 Å, B at 2.2 Å"], "other_endings": [], "bonding": "shortest distance across 2.14 Å (W–O, the film's atom first); contacts within 1.17 times their covalent radii and 0.7 Å of both atoms' shortest: W–O 8.3 per nm² at 2.14–2.45 Å, W–Ga 5.0 per nm² at 2.49–2.57 Å, W–Zn 10.0 per nm² at 2.66–2.69 Å", "structure": {"cell_A": [[-2.942, 5.096, 0.0], [-8.827, -5.096, 0.0], [0.0, 0.0, 46.08]], "symbols": "Ga Zn Zn O O O O O O O O Ga Ga Ga Ga Ga Ga O O O O O O O O Zn Zn Ga Ga Zn Zn O O O O O O O O Ga Ga Ga Ga Ga Ga O O O O O O O O Zn Zn Ga Ga Zn Zn O O O O O O O O Ga Ga Ga Ga Ga Ga O O O O O O O O Zn Zn Ga Ga Zn Zn O O O O O O O O Ga Ga Ga Ga Ga Ga O O O O O O O O Zn Zn Ga B B W B B W B B W B B W B B W B B W B B W B B W B B W B B W B B W B B W B B W B B W B B W B B W B B W B B W B B W B B W B B W B B W B B W B B W B B W B B W B B W B B W B B W B B W B B W B B W", "substrate_atoms": 112, "positions_from_the_learned_potential_A": [[-5.89, 3.39, 6.76], [-8.92, 1.65, 7.46], [-2.86, 1.74, 7.49], [-7.44, -2.47, 7.78], [-7.25, 2.6, 7.62], [-8.8, -0.12, 7.78], [-4.54, 2.58, 7.61], [-10.18, -2.48, 7.82], [-2.98, -0.13, 7.6], [-0.04, -0.02, 7.91], [-5.85, 0.02, 7.93], [-4.49, -0.83, 8.95], [-4.32, 4.3, 8.98], [-5.91, 1.62, 8.95], [-10.25, -0.83, 8.77], [-7.38, -0.87, 8.75], [-8.79, -3.37, 8.77], [-2.94, -1.69, 9.8], [-8.81, -1.69, 9.91], [-7.22, 0.8, 10.08], [-10.45, 0.76, 10.05], [-5.86, -1.56, 10.08], [-1.37, 0.77, 10.08], [-4.5, 0.8, 10.06], [-2.96, 3.53, 10.09], [-5.93, -3.42, 10.71], [-2.9, 1.72, 10.75], [-8.79, -5.08, 11.29], [-5.92, -0.02, 11.31], [-5.88, 3.4, 11.89], [-8.84, -1.7, 11.84], [-4.55, -0.77, 12.56], [-1.34, -0.77, 12.56], [-5.88, 1.54, 12.56], [-10.43, -0.77, 12.56], [-7.22, -0.77, 12.56], [-8.83, -3.55, 12.56], [-8.83, 1.7, 12.67], [-2.94, 1.7, 12.67], [-1.47, 0.85, 13.71], [-7.36, -4.25, 13.71], [-2.94, 3.4, 13.71], [-7.36, 0.85, 13.71], [-4.41, 0.85, 13.71], [-5.88, -1.7, 13.71], [-8.83, -5.1, 14.75], [-5.88, 0.0, 14.75], [-4.28, 2.47, 14.86], [-4.55, -2.63, 14.86], [-2.94, 0.16, 14.86], [-7.22, -2.63, 14.86], [-1.61, 2.47, 14.86], [-8.83, 0.16, 14.86], [-5.88, 3.4, 15.51], [-8.83, -1.7, 15.51], [-5.88, -3.4, 16.11], [-2.94, 1.7, 16.11], [-8.83, -5.1, 16.71], [-5.88, 0.0, 16.71], [-1.61, 0.93, 17.37], [-7.22, -4.17, 17.37], [-2.94, 3.24, 17.37], [-7.49, 0.93, 17.37], [-4.28, 0.93, 17.37], [-5.88, -1.85, 17.37], [-5.88, 3.4, 17.48], [-8.83, -1.7, 17.48], [-7.36, -2.55, 18.52], [-4.41, -2.55, 18.52], [-8.83, 0.0, 18.52], [-4.41, 2.55, 18.52], [-1.47, 2.55, 18.52], [-2.94, -0.0, 18.52], [-5.88, -3.4, 19.55], [-2.94, 1.7, 19.55], [-10.16, -0.93, 19.66], [-1.61, -0.93, 19.66], [-8.83, -3.24, 19.66], [-4.28, -0.93, 19.66], [-7.49, -0.93, 19.66], [-5.88, 1.85, 19.66], [-11.77, 0.0, 20.4], [-5.88, 0.0, 20.12], [-2.89, -1.67, 20.87], [-8.93, -1.76, 20.91], [-8.86, 1.68, 21.47], [-2.91, 1.72, 21.5], [-7.57, -2.53, 22.16], [-7.19, 2.64, 22.06], [-8.92, -0.19, 22.16], [-4.5, 2.69, 22.2], [-10.18, -2.48, 22.33], [-2.86, -0.14, 22.2], [-8.82, -5.09, 22.44], [-5.8, 0.05, 22.08], [-4.35, -0.85, 23.14], [-1.46, -0.84, 23.49], [-5.86, 1.75, 23.14], [-10.31, -0.85, 23.52], [-7.3, -0.82, 22.89], [-8.84, -3.41, 23.52], [-5.93, 3.37, 24.46], [-8.9, -1.74, 24.66], [-7.29, 0.76, 24.05], [-7.47, -4.31, 24.62], [-5.93, -1.6, 24.05], [-1.36, 0.76, 24.63], [-4.6, 0.74, 24.27], [-2.97, 3.54, 24.63], [-5.78, -3.34, 24.88], [-3.04, 1.64, 24.86], [-6.08, -0.12, 25.22], [-4.46, 2.52, 39.32], [-5.94, 1.68, 39.32], [-3.0, -1.72, 37.71], [-5.93, 1.68, 36.11], [-2.99, -1.72, 35.47], [-5.93, 1.68, 33.9], [-4.46, 2.53, 32.27], [-2.99, -1.72, 32.27], [-5.92, 1.69, 30.66], [-2.97, -1.71, 29.05], [-5.92, 1.71, 28.43], [-3.04, -1.75, 26.77], [-5.94, -0.02, 39.32], [-7.41, -0.87, 39.32], [-7.41, 0.83, 37.71], [-7.41, -0.87, 36.11], [-7.4, 0.83, 35.47], [-7.41, -0.87, 33.9], [-5.93, -0.02, 32.27], [-7.41, 0.83, 32.27], [-7.42, -0.88, 30.67], [-7.41, 0.82, 29.14], [-7.44, -0.9, 28.45], [-7.46, 0.87, 27.04], [-2.99, -0.02, 39.32], [-4.46, -0.87, 39.32], [-4.47, 0.83, 37.71], [-4.46, -0.87, 36.11], [-4.46, 0.83, 35.47], [-4.46, -0.87, 33.9], [-2.99, -0.02, 32.27], [-4.46, 0.83, 32.27], [-4.45, -0.87, 30.66], [-4.44, 0.84, 29.09], [-4.43, -0.88, 28.43], [-4.44, 0.83, 26.96], [-4.46, -2.57, 39.32], [-5.94, -3.42, 39.32], [-5.94, -1.72, 37.71], [-5.93, -3.42, 36.11], [-5.93, -1.72, 35.47], [-5.93, -3.42, 33.9], [-4.46, -2.57, 32.27], [-5.93, -1.72, 32.27], [-5.95, -3.43, 30.68], [-5.94, -1.73, 29.14], [-5.99, -3.46, 28.5], [-5.92, -1.79, 27.04], [-8.88, -0.02, 39.32], [-10.35, -0.87, 39.32], [-7.41, -4.27, 37.71], [-10.35, -0.87, 36.11], [-7.4, -4.27, 35.47], [-10.35, -0.87, 33.9], [-8.88, -0.02, 32.27], [-7.41, -4.27, 32.27], [-10.35, -0.88, 30.62], [-7.43, -4.29, 29.06], [-10.33, -0.88, 28.35], [-7.4, -4.27, 26.81], [-1.52, 2.52, 39.32], [-2.99, 1.68, 39.32], [-3.0, 3.37, 37.71], [-2.99, 1.68, 36.11], [-2.99, 3.37, 35.47], [-2.99, 1.68, 33.9], [-1.52, 2.53, 32.27], [-2.99, 3.37, 32.27], [-2.98, 1.68, 30.63], [-2.98, 3.38, 29.03], [-2.95, 1.7, 28.38], [-3.0, 3.43, 26.81], [-7.41, -2.57, 39.32], [-8.88, -3.42, 39.32], [-8.88, -1.72, 37.71], [-8.88, -3.42, 36.11], [-8.88, -1.72, 35.47], [-8.88, -3.42, 33.9], [-7.41, -2.57, 32.27], [-8.88, -1.72, 32.27], [-8.88, -3.42, 30.62], [-8.89, -1.73, 29.03], [-8.87, -3.4, 28.35], [-8.83, -1.7, 26.71], [-0.05, -0.02, 39.32], [-1.52, -0.87, 39.32], [-1.52, 0.83, 37.71], [-1.52, -0.87, 36.11], [-1.52, 0.83, 35.47], [-1.52, -0.87, 33.9], [-0.05, -0.02, 32.27], [-1.52, 0.83, 32.27], [-1.52, -0.87, 30.62], [-1.51, 0.83, 29.03], [-1.53, -0.88, 28.36], [-1.47, 0.78, 26.81]], "relaxed_positions_A": [[-5.89, 3.39, 6.76], [-8.92, 1.65, 7.46], [-2.86, 1.74, 7.49], [-7.44, -2.47, 7.78], [-7.25, 2.6, 7.62], [-8.8, -0.12, 7.78], [-4.54, 2.58, 7.61], [-10.18, -2.48, 7.82], [-2.98, -0.13, 7.6], [-0.04, -0.02, 7.91], [-5.85, 0.02, 7.93], [-4.49, -0.83, 8.95], [-4.32, 4.3, 8.98], [-5.91, 1.62, 8.95], [-10.25, -0.83, 8.77], [-7.38, -0.87, 8.75], [-8.79, -3.37, 8.77], [-2.94, -1.69, 9.8], [-8.81, -1.69, 9.91], [-7.22, 0.8, 10.08], [-10.45, 0.76, 10.05], [-5.86, -1.56, 10.08], [-1.37, 0.77, 10.08], [-4.5, 0.8, 10.06], [-2.96, 3.53, 10.09], [-5.93, -3.42, 10.71], [-2.9, 1.72, 10.75], [-8.79, -5.08, 11.29], [-5.92, -0.02, 11.31], [-5.88, 3.4, 11.89], [-8.84, -1.7, 11.84], [-4.55, -0.77, 12.56], [-1.34, -0.77, 12.56], [-5.88, 1.54, 12.56], [-10.43, -0.77, 12.56], [-7.22, -0.77, 12.56], [-8.83, -3.55, 12.56], [-8.83, 1.7, 12.67], [-2.94, 1.7, 12.67], [-1.47, 0.85, 13.71], [-7.36, -4.25, 13.71], [-2.94, 3.4, 13.71], [-7.36, 0.85, 13.71], [-4.41, 0.85, 13.71], [-5.88, -1.7, 13.71], [-8.83, -5.1, 14.75], [-5.88, 0.0, 14.75], [-4.28, 2.47, 14.86], [-4.55, -2.63, 14.86], [-2.94, 0.16, 14.86], [-7.22, -2.63, 14.86], [-1.61, 2.47, 14.86], [-8.83, 0.16, 14.86], [-5.88, 3.4, 15.51], [-8.83, -1.7, 15.51], [-5.88, -3.4, 16.11], [-2.94, 1.7, 16.11], [-8.83, -5.1, 16.71], [-5.88, 0.0, 16.71], [-1.61, 0.93, 17.37], [-7.22, -4.17, 17.37], [-2.94, 3.24, 17.37], [-7.49, 0.93, 17.37], [-4.28, 0.93, 17.37], [-5.88, -1.85, 17.37], [-5.88, 3.4, 17.48], [-8.83, -1.7, 17.48], [-7.36, -2.55, 18.52], [-4.41, -2.55, 18.52], [-8.83, 0.0, 18.52], [-4.41, 2.55, 18.52], [-1.47, 2.55, 18.52], [-2.94, 0.0, 18.52], [-5.88, -3.4, 19.55], [-2.94, 1.7, 19.55], [-10.16, -0.93, 19.66], [-1.61, -0.93, 19.66], [-8.83, -3.24, 19.66], [-4.28, -0.93, 19.66], [-7.49, -0.93, 19.66], [-5.88, 1.85, 19.66], [-11.77, 0.0, 20.42], [-5.88, 0.0, 20.16], [-2.89, -1.67, 20.87], [-8.93, -1.76, 20.92], [-8.87, 1.68, 21.49], [-2.91, 1.72, 21.52], [-7.57, -2.53, 22.17], [-7.21, 2.64, 22.05], [-8.92, -0.19, 22.17], [-4.5, 2.68, 22.18], [-10.18, -2.48, 22.32], [-2.87, -0.14, 22.18], [-8.83, -5.1, 22.43], [-5.84, 0.03, 22.1], [-4.36, -0.86, 23.14], [-1.46, -0.84, 23.49], [-5.87, 1.75, 23.14], [-10.32, -0.86, 23.53], [-7.34, -0.84, 22.97], [-8.85, -3.41, 23.53], [-5.93, 3.37, 24.4], [-8.88, -1.73, 24.62], [-7.28, 0.77, 24.08], [-7.47, -4.31, 24.61], [-5.92, -1.59, 24.08], [-1.37, 0.76, 24.62], [-4.6, 0.74, 24.25], [-2.97, 3.53, 24.62], [-5.8, -3.34, 24.91], [-3.05, 1.64, 24.88], [-6.05, -0.09, 25.22], [-4.46, 2.53, 39.38], [-5.93, 1.68, 39.39], [-2.99, -1.72, 37.78], [-5.93, 1.68, 36.18], [-2.98, -1.72, 35.53], [-5.93, 1.68, 33.97], [-4.45, 2.53, 32.33], [-2.98, -1.72, 32.33], [-5.92, 1.69, 30.72], [-2.96, -1.71, 29.05], [-5.92, 1.7, 28.48], [-3.01, -1.74, 26.85], [-5.93, -0.02, 39.38], [-7.4, -0.87, 39.39], [-7.4, 0.83, 37.78], [-7.4, -0.87, 36.18], [-7.4, 0.83, 35.53], [-7.4, -0.87, 33.97], [-5.93, -0.02, 32.33], [-7.4, 0.83, 32.33], [-7.4, -0.87, 30.72], [-7.4, 0.82, 29.15], [-7.42, -0.88, 28.49], [-7.43, 0.86, 27.06], [-2.98, -0.02, 39.38], [-4.46, -0.87, 39.39], [-4.46, 0.83, 37.78], [-4.45, -0.87, 36.18], [-4.45, 0.83, 35.53], [-4.45, -0.87, 33.97], [-2.98, -0.02, 32.33], [-4.45, 0.83, 32.33], [-4.44, -0.87, 30.72], [-4.43, 0.84, 29.11], [-4.43, -0.88, 28.48], [-4.45, 0.83, 27.01], [-4.46, -2.57, 39.38], [-5.93, -3.42, 39.39], [-5.93, -1.72, 37.78], [-5.93, -3.42, 36.18], [-5.92, -1.72, 35.53], [-5.93, -3.42, 33.97], [-4.45, -2.57, 32.33], [-5.93, -1.72, 32.33], [-5.93, -3.42, 30.73], [-5.93, -1.72, 29.15], [-5.97, -3.44, 28.53], [-5.91, -1.77, 27.06], [-8.87, -0.02, 39.38], [-10.34, -0.87, 39.39], [-7.4, -4.27, 37.78], [-10.34, -0.87, 36.18], [-7.4, -4.27, 35.53], [-10.34, -0.87, 33.97], [-8.87, -0.02, 32.33], [-7.4, -4.27, 32.33], [-10.34, -0.87, 30.67], [-7.42, -4.28, 29.06], [-10.33, -0.87, 28.39], [-7.4, -4.27, 26.86], [-1.51, 2.53, 39.38], [-2.98, 1.68, 39.39], [-2.99, 3.38, 37.78], [-2.98, 1.68, 36.18], [-2.98, 3.38, 35.53], [-2.98, 1.68, 33.97], [-1.51, 2.53, 32.33], [-2.98, 3.38, 32.33], [-2.97, 1.69, 30.69], [-2.97, 3.39, 29.04], [-2.95, 1.7, 28.44], [-2.99, 3.41, 26.86], [-7.4, -2.57, 39.38], [-8.87, -3.42, 39.39], [-8.87, -1.72, 37.78], [-8.87, -3.42, 36.18], [-8.87, -1.72, 35.53], [-8.87, -3.42, 33.97], [-7.4, -2.57, 32.33], [-8.87, -1.72, 32.33], [-8.87, -3.42, 30.67], [-8.88, -1.73, 29.02], [-8.86, -3.41, 28.39], [-8.83, -1.7, 26.76], [-0.04, -0.02, 39.38], [-1.51, -0.87, 39.39], [-1.52, 0.83, 37.78], [-1.51, -0.87, 36.18], [-1.51, 0.83, 35.53], [-1.51, -0.87, 33.97], [-0.04, -0.02, 32.33], [-1.51, 0.83, 32.33], [-1.51, -0.87, 30.68], [-1.5, 0.83, 29.04], [-1.51, -0.87, 28.41], [-1.48, 0.8, 26.86]], "largest_force_eV_per_A": 0.07}, "notes_on_the_results": {"warnings": ["The slab of ZnGa₂O₄ carries a field, by which its levels are put 1.29 eV lower at the interface than in its middle. The values are less sure for that.", "Alone, the slab of ZnGa₂O₄ has states deep in its gap, as a face that isn't fully reconstructed does. Its bare levels, the dipole and the work may therefore be far from a real surface's, and so may the line-up where the crystals hardly bond."]}, "run_times": ["structure search with the learned potential PET-MAD and D3 (208 atoms): 527 s on 16 vCPUs (AMD EPYC).", "r²SCAN+rVV10 potentials and edges of a bulk crystal in our DFT code (14 atoms): 4 s on 16 vCPUs (AMD EPYC).", "HSE06 band edges of a bulk crystal in our DFT code (14 atoms): 18 s on 16 vCPUs (Intel Xeon).", "r²SCAN+rVV10 relaxation of a slab in our DFT code, 3 runs (96 to 208 atoms): 141 to 774 s each on 16 vCPUs (Intel Xeon).", "r²SCAN+rVV10 single point of a slab in our DFT code (208 atoms): 605 s on 60 vCPUs (AMD EPYC).", "r²SCAN+rVV10 single point of a slab in our DFT code, 2 runs (96 to 112 atoms): 138 to 163 s each on 16 vCPUs (Intel Xeon)."]}